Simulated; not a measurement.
{"material": "I4₁22 CdAs₂(110) on Cmcm InBr(010)", "family": "junctions of semiconductors and insulators", "design": {"substrate": "InBr", "film": "CdAs2", "fit": 1}, "method": "One abrupt interface between two stoichiometric slabs in vacuum, at 0 K, with the film strained to the substrate. Indices are on the axes of each space group's standard setting. Each crystal was relaxed beforehand in r²SCAN+rVV10 in VASP. The learned potential PET-MAD ranked its faces and endings, and with D3 chose the arrangement, and but for magnetic metals and some other magnets set the film's thinning and inner displacements and each slab's far face, which DFT holds as they are. r²SCAN+rVV10 in our DFT code (PAW, 480 eV, dipole correction) relaxed up to 6 Å on each side of the interface, and the same atoms of each slab alone, for up to three pairs of endings. The values are those of the pair with the highest work of separation less the cost of its two cuts, which is the potential's less what the bare slabs gain in DFT. Band edges are those of the unstrained bulk crystals in HSE06, plus any spin–orbit shift from r²SCAN in VASP, lined up by the atoms' potentials in each slab's middle, and followed to the interface along any field there.", "check_against_measurements": {"summary": "The valence offsets were compared with published measurements on 103 pairs, whatever face was measured, and the conduction offsets on 40, many of them derived from measured gaps. They were 0.91 and 0.93 eV off (root mean square). Half of the valence offsets were within 0.38 eV, but 19 missed by over 1 eV, and the worst by 3.9 eV. Sorted afterwards, those with a face that is said to be made neutral by a partly filled plane, or with a warning of a field, did no better than predicting no change, and those with a gap of over 6 eV were about 1.2 eV off. The work and the dipole are unchecked. About a fifth of the library was added after this comparison: most of its magnets, ordered alloys and semimetals, every crystal of over 24 atoms, and those with Pr, Nd or a noble gas.", "properties": {"valence offset": {"bar": "missed, with a mean error in a change of 0.92 eV, against a bar of 0.35 and 1.76 for predicting no change", "least_change_taken_as_resolved": "0.95 eV"}, "conduction offset": {"bar": "missed, with a mean error in a change of 0.70 eV, against a bar of 0.35 and 1.42 for predicting no change", "least_change_taken_as_resolved": "0.95 eV"}}}, "known_limit": "Our DFT code often warns that a k-mesh, which is shifted off Γ, lacks the crystal's symmetry. For 107 bulk crystals with that warning, the HSE06 gaps were within 0.1 eV of VASP's. Its effect on the slabs is untested.", "warnings": ["Nothing tests how far the two crystals would react in time, or whether this interface could be grown. Other faces, endings or oxygen contents can give very different values."], "caution": "Some of these results are doubtful; see the notes after them.", "substrate": {"formula": "InBr", "space_group": "Cmcm", "lattice_lengths_A": [4.499, 12.216, 4.54], "face": "(010)", "cells_in_the_ending": 1, "outer_planes_before_relaxing": "In, Br at 0.6 Å, Br at 3.0 Å", "on_the_relaxed_bare_face": "each element's outermost atom lies at a depth of 0.0 Å for In and 0.6 Å for Br", "hse06_gap_eV": 1.31, "r2scan_rvv10_gap_without_spin_orbit_coupling_eV": 1.1, "spin_orbit_coupling_included": true, "bare_ionisation_energy_eV": 4.47, "bare_electron_affinity_eV": 3.16}, "film": {"formula": "CdAs2", "space_group": "I4_122", "lattice_lengths_A": [7.997, 7.997, 4.701], "face": "(110)", "cells_in_the_ending": 2, "outer_planes_before_relaxing": "Cd, As₄ at 1.8 Å, Cd₂ at 2.8 Å", "on_the_relaxed_bare_face": "each element's outermost atom lies at a depth of 0.0 Å for Cd and 1.1 Å for As", "note": "The lattice lengths are the unstrained crystal's, and the bare levels the strained film's.", "hse06_gap_eV": 0.91, "r2scan_rvv10_gap_without_spin_orbit_coupling_eV": 0.6, "spin_orbit_coupling_included": true, "bare_ionisation_energy_eV": 4.43, "bare_electron_affinity_eV": 3.52}, "fit": "4 cells of CdAs₂(110) on 5 of InBr(010), with [001] along [001], in 102.1 Å² and 176 atoms; the film is strained by −0.5% and −3.4% in the plane and +1.8% along its normal", "values": {"valence_offset_eV": 0.01, "conduction_offset_eV": -0.39, "work_of_separation_J_per_m2": 0.69, "shortest_distance_across_A": 2.76, "interface_dipole_eV": -0.03, "alignment": "between types I and II, as the two valence edges are nearly level"}, "standard_errors": {}, "definitions": {"valence_offset_eV": "The film's valence edge less the substrate's.", "conduction_offset_eV": "The film's conduction edge less the substrate's.", "work_of_separation_J_per_m2": "The energy to part the interface into two relaxed slabs, with the film still strained.", "shortest_distance_across_A": "The shortest distance between an atom of the substrate and one of the film.", "interface_dipole_eV": "How far joining raises the film's levels against the substrate's, from where a common vacuum level puts them."}, "search": ["the learned potential PET-MAD, with D3's dispersion, relaxed 32 placings, and has a work of separation of 0.66 J/m² for this one", "InBr ends, before relaxing and in one cell of its face, in In, Br at 0.6 Å, Br at 3.0 Å", "CdAs₂(110) is made neutral by a partly filled outer plane, and ends, before relaxing and in 2 cells of its face, in Cd, As₄ at 1.8 Å, Cd₂ at 2.8 Å", "CdAs₂ is chiral, and the search may have laid it in either hand"], "other_endings": [], "bonding": "shortest distance across 2.76 Å (Cd–In, the film's atom first); contacts within 1.17 times their covalent radii and 0.7 Å of both atoms' shortest: Cd–In 2.0 per nm² at 2.76–2.82 Å, Cd–Br 2.0 per nm² at 2.78–2.83 Å, As–In 2.0 per nm² at 2.95–3.01 Å", "structure": {"cell_A": [[0.0, 4.54, 0.0], [-22.496, 0.0, 0.0], [0.0, 0.0, 60.48]], "symbols": "In Br Br In In Br Br In In Br Br In In Br Br In In Br Br In In Br Br In In Br Br In In Br Br In In Br Br In In Br Br In In Br Br In In Br Br In In Br Br In In Br Br In In Br Br In In Br Br In In Br Br In In Br Br In In Br Br In In Br Br In Cd As As As As Cd Cd As As As As Cd Cd As As As As Cd Cd As As As As Cd Cd As As As As Cd Cd As As As As Cd Cd As As As As Cd Cd As As As As Cd Cd As As As As Cd Cd As As As As Cd Cd As As As As Cd Cd As As As As Cd Cd As As As As Cd Cd As As As As Cd Cd As As As As Cd Cd As As As As Cd", "substrate_atoms": 80, "positions_from_the_learned_potential_A": [[-13.5, 3.4, 7.13], [-15.75, 1.14, 7.72], [-18.0, 3.41, 10.12], [-15.75, 1.14, 10.7], [-15.75, 3.4, 13.28], [-18.0, 1.14, 13.87], [-15.75, 3.4, 16.26], [-18.0, 1.14, 16.85], [-13.5, 3.4, 19.38], [-15.75, 1.14, 19.98], [-18.0, 3.4, 22.37], [-15.75, 1.14, 22.96], [-16.01, 3.4, 25.45], [-18.06, 1.09, 26.14], [-16.02, 3.23, 28.51], [-18.44, 1.04, 29.34], [-9.0, 3.4, 7.13], [-11.25, 1.14, 7.72], [-13.5, 3.41, 10.12], [-11.25, 1.14, 10.7], [-11.25, 3.4, 13.28], [-13.5, 1.14, 13.87], [-11.25, 3.4, 16.26], [-13.5, 1.14, 16.85], [-9.0, 3.4, 19.38], [-11.25, 1.14, 19.98], [-13.5, 3.4, 22.37], [-11.25, 1.14, 22.96], [-11.1, 3.4, 25.59], [-13.63, 1.14, 26.11], [-11.77, 3.45, 28.54], [-13.6, 1.39, 28.86], [-4.5, 3.4, 7.13], [-6.75, 1.14, 7.72], [-9.0, 3.41, 10.12], [-6.75, 1.14, 10.7], [-6.75, 3.4, 13.28], [-9.0, 1.14, 13.87], [-6.75, 3.4, 16.26], [-9.0, 1.14, 16.85], [-4.5, 3.4, 19.38], [-6.75, 1.14, 19.98], [-9.0, 3.4, 22.37], [-6.75, 1.14, 22.96], [-6.86, 3.4, 25.72], [-9.02, 1.12, 26.39], [-6.15, 3.25, 28.8], [-9.12, 2.17, 30.17], [-22.49, 3.4, 7.13], [-2.25, 1.14, 7.72], [-4.5, 3.41, 10.12], [-2.25, 1.14, 10.7], [-2.25, 3.4, 13.28], [-4.5, 1.14, 13.87], [-2.25, 3.4, 16.26], [-4.5, 1.14, 16.85], [-0.0, 3.4, 19.38], [-2.25, 1.14, 19.98], [-4.5, 3.4, 22.37], [-2.25, 1.14, 22.96], [-1.94, 3.4, 25.33], [-4.41, 1.13, 26.05], [-1.92, 3.4, 28.3], [-3.8, 1.46, 28.69], [-18.0, 3.4, 7.13], [-20.25, 1.14, 7.72], [-22.5, 3.41, 10.12], [-20.25, 1.14, 10.7], [-20.25, 3.4, 13.28], [-22.5, 1.14, 13.87], [-20.25, 3.4, 16.26], [-22.5, 1.14, 16.85], [-18.0, 3.4, 19.38], [-20.25, 1.14, 19.98], [-22.5, 3.4, 22.37], [-20.25, 1.14, 22.96], [-20.31, 3.37, 25.57], [-22.47, 1.1, 25.99], [-20.42, 3.32, 28.59], [-22.36, 1.48, 30.11], [-21.26, 1.97, 53.35], [-8.95, 3.76, 51.71], [-5.44, 2.62, 51.85], [-3.43, 1.33, 51.84], [-22.42, 0.21, 51.72], [-7.09, 0.94, 50.69], [-1.77, 3.02, 50.7], [-5.49, 3.65, 49.64], [-8.98, 2.54, 49.61], [-22.38, 1.42, 49.61], [-3.38, 0.31, 49.64], [-21.31, 4.25, 47.84], [-4.43, 1.98, 47.84], [-8.98, 1.43, 46.07], [-5.5, 0.27, 46.07], [-3.36, 3.7, 46.07], [-22.38, 2.54, 46.07], [-7.25, 3.12, 44.93], [-1.62, 0.85, 44.93], [-5.5, 1.39, 43.9], [-9.0, 0.3, 43.9], [-22.37, 3.66, 43.9], [-3.38, 2.57, 43.9], [-21.31, 1.98, 42.08], [-4.43, 4.25, 42.08], [-8.98, 3.7, 40.31], [-5.5, 2.54, 40.31], [-3.36, 1.43, 40.31], [-22.38, 0.27, 40.31], [-7.25, 0.85, 39.17], [-1.62, 3.12, 39.17], [-5.5, 3.66, 38.14], [-9.0, 2.57, 38.14], [-22.37, 1.39, 38.14], [-3.38, 0.3, 38.14], [-21.27, 4.27, 36.29], [-4.36, 2.02, 36.35], [-9.01, 1.36, 34.62], [-5.48, 0.3, 34.63], [-3.34, 3.71, 34.53], [-22.34, 2.57, 34.48], [-7.31, 3.16, 33.71], [-1.55, 0.82, 33.43], [-5.61, 1.46, 32.5], [-8.98, 0.24, 32.46], [-22.36, 3.66, 32.3], [-3.43, 2.53, 32.4], [-4.5, 4.33, 30.78], [-10.01, 1.97, 53.35], [-20.2, 3.76, 51.71], [-16.69, 2.62, 51.85], [-14.68, 1.33, 51.84], [-11.17, 0.21, 51.72], [-18.34, 0.94, 50.69], [-13.02, 3.02, 50.7], [-16.74, 3.65, 49.64], [-20.23, 2.54, 49.61], [-11.14, 1.42, 49.61], [-14.63, 0.31, 49.64], [-10.06, 4.25, 47.84], [-15.68, 1.98, 47.84], [-20.23, 1.43, 46.07], [-16.75, 0.27, 46.07], [-14.61, 3.7, 46.07], [-11.13, 2.54, 46.07], [-18.5, 3.12, 44.93], [-12.87, 0.85, 44.93], [-16.75, 1.39, 43.9], [-20.25, 0.3, 43.9], [-11.12, 3.66, 43.9], [-14.62, 2.57, 43.9], [-10.06, 1.98, 42.08], [-15.68, 4.25, 42.08], [-20.23, 3.7, 40.31], [-16.75, 2.54, 40.31], [-14.61, 1.43, 40.31], [-11.13, 0.27, 40.31], [-18.5, 0.85, 39.17], [-12.87, 3.12, 39.17], [-16.75, 3.66, 38.14], [-20.25, 2.57, 38.14], [-11.12, 1.39, 38.14], [-14.62, 0.3, 38.14], [-10.13, 4.22, 36.36], [-15.72, 1.98, 36.33], [-20.22, 1.4, 34.43], [-16.76, 0.31, 34.49], [-14.61, 3.73, 34.63], [-11.13, 2.53, 34.56], [-18.55, 3.19, 33.34], [-12.75, 0.76, 33.47], [-16.68, 1.47, 32.34], [-20.27, 0.34, 32.23], [-11.07, 3.58, 32.36], [-14.53, 2.56, 32.5], [-15.07, 4.49, 30.79]], "relaxed_positions_A": [[-13.5, 3.4, 7.13], [-15.75, 1.14, 7.72], [-18.0, 3.41, 10.12], [-15.75, 1.14, 10.7], [-15.75, 3.4, 13.28], [-18.0, 1.14, 13.87], [-15.75, 3.4, 16.26], [-18.0, 1.14, 16.85], [-13.5, 3.4, 19.38], [-15.75, 1.14, 19.98], [-18.0, 3.4, 22.37], [-15.75, 1.14, 22.96], [-16.04, 3.41, 25.44], [-18.07, 1.07, 26.12], [-16.05, 3.19, 28.49], [-18.52, 1.02, 29.37], [-9.0, 3.4, 7.13], [-11.25, 1.14, 7.72], [-13.5, 3.41, 10.12], [-11.25, 1.14, 10.7], [-11.25, 3.4, 13.28], [-13.5, 1.14, 13.87], [-11.25, 3.4, 16.26], [-13.5, 1.14, 16.85], [-9.0, 3.4, 19.38], [-11.25, 1.14, 19.98], [-13.5, 3.4, 22.37], [-11.25, 1.14, 22.96], [-11.07, 3.38, 25.58], [-13.62, 1.1, 26.14], [-11.74, 3.35, 28.54], [-13.61, 1.35, 28.86], [-4.5, 3.4, 7.13], [-6.75, 1.14, 7.72], [-9.0, 3.41, 10.12], [-6.75, 1.14, 10.7], [-6.75, 3.4, 13.28], [-9.0, 1.14, 13.87], [-6.75, 3.4, 16.26], [-9.0, 1.14, 16.85], [-4.5, 3.4, 19.38], [-6.75, 1.14, 19.98], [-9.0, 3.4, 22.37], [-6.75, 1.14, 22.96], [-6.88, 3.41, 25.75], [-9.04, 1.09, 26.43], [-6.18, 3.21, 28.77], [-9.1, 2.39, 30.31], [-22.49, 3.4, 7.13], [-2.25, 1.14, 7.72], [-4.5, 3.41, 10.12], [-2.25, 1.14, 10.7], [-2.25, 3.4, 13.28], [-4.5, 1.14, 13.87], [-2.25, 3.4, 16.26], [-4.5, 1.14, 16.85], [0.0, 3.4, 19.38], [-2.25, 1.14, 19.98], [-4.5, 3.4, 22.37], [-2.25, 1.14, 22.96], [-1.94, 3.4, 25.28], [-4.4, 1.11, 26.02], [-1.95, 3.37, 28.22], [-3.82, 1.44, 28.66], [-18.0, 3.4, 7.13], [-20.25, 1.14, 7.72], [-22.5, 3.41, 10.12], [-20.25, 1.14, 10.7], [-20.25, 3.4, 13.28], [-22.5, 1.14, 13.87], [-20.25, 3.4, 16.26], [-22.5, 1.14, 16.85], [-18.0, 3.4, 19.38], [-20.25, 1.14, 19.98], [-22.5, 3.4, 22.37], [-20.25, 1.14, 22.96], [-20.32, 3.37, 25.53], [-22.46, 1.08, 25.95], [-20.44, 3.29, 28.54], [-22.41, 1.53, 30.16], [-21.24, 1.99, 53.33], [-8.93, 3.79, 51.69], [-5.42, 2.65, 51.83], [-3.41, 1.36, 51.82], [-22.4, 0.23, 51.7], [-7.07, 0.97, 50.67], [-1.76, 3.05, 50.68], [-5.47, 3.68, 49.63], [-8.96, 2.57, 49.59], [-22.36, 1.45, 49.59], [-3.36, 0.33, 49.62], [-21.29, 4.28, 47.82], [-4.42, 2.01, 47.82], [-8.96, 1.45, 46.05], [-5.48, 0.29, 46.05], [-3.34, 3.72, 46.05], [-22.36, 2.56, 46.05], [-7.23, 3.15, 44.91], [-1.6, 0.88, 44.91], [-5.48, 1.42, 43.88], [-8.98, 0.33, 43.88], [-22.35, 3.69, 43.88], [-3.36, 2.6, 43.88], [-21.29, 2.01, 42.06], [-4.42, 4.28, 42.06], [-8.96, 3.72, 40.29], [-5.48, 2.56, 40.29], [-3.34, 1.45, 40.29], [-22.36, 0.29, 40.29], [-7.23, 0.88, 39.15], [-1.6, 3.15, 39.15], [-5.48, 3.69, 38.12], [-8.98, 2.6, 38.12], [-22.35, 1.42, 38.12], [-3.36, 0.33, 38.12], [-21.25, 4.29, 36.29], [-4.37, 2.03, 36.33], [-8.98, 1.4, 34.6], [-5.49, 0.32, 34.6], [-3.34, 3.72, 34.51], [-22.34, 2.59, 34.5], [-7.31, 3.19, 33.59], [-1.54, 0.83, 33.42], [-5.59, 1.47, 32.47], [-9.0, 0.33, 32.41], [-22.35, 3.64, 32.29], [-3.41, 2.55, 32.37], [-4.51, 4.32, 30.76], [-9.99, 1.99, 53.33], [-20.18, 3.79, 51.69], [-16.67, 2.65, 51.83], [-14.66, 1.36, 51.82], [-11.15, 0.23, 51.7], [-18.32, 0.97, 50.67], [-13.0, 3.05, 50.68], [-16.72, 3.68, 49.63], [-20.21, 2.57, 49.59], [-11.12, 1.45, 49.59], [-14.61, 0.33, 49.62], [-10.04, 4.28, 47.82], [-15.66, 2.01, 47.82], [-20.21, 1.45, 46.05], [-16.73, 0.29, 46.05], [-14.59, 3.72, 46.05], [-11.11, 2.56, 46.05], [-18.48, 3.15, 44.91], [-12.85, 0.88, 44.91], [-16.73, 1.42, 43.88], [-20.23, 0.33, 43.88], [-11.1, 3.69, 43.88], [-14.6, 2.6, 43.88], [-10.04, 2.01, 42.06], [-15.66, 4.28, 42.06], [-20.21, 3.72, 40.29], [-16.73, 2.56, 40.29], [-14.59, 1.45, 40.29], [-11.11, 0.29, 40.29], [-18.48, 0.88, 39.15], [-12.85, 3.15, 39.15], [-16.73, 3.69, 38.12], [-20.23, 2.6, 38.12], [-11.1, 1.42, 38.12], [-14.6, 0.33, 38.12], [-10.09, 4.26, 36.35], [-15.72, 1.99, 36.31], [-20.21, 1.41, 34.43], [-16.75, 0.32, 34.47], [-14.59, 3.75, 34.6], [-11.1, 2.58, 34.55], [-18.56, 3.2, 33.29], [-12.73, 0.79, 33.47], [-16.68, 1.48, 32.32], [-20.28, 0.37, 32.21], [-11.07, 3.61, 32.33], [-14.51, 2.57, 32.47], [-15.11, 4.47, 30.77]], "largest_force_eV_per_A": 0.026}, "notes_on_the_results": {"warnings": ["Alone, the slab of CdAs₂ has states deep in its gap, as a face that isn't fully reconstructed does. Its bare levels, the dipole and the work may therefore be far from a real surface's, and so may the line-up where the crystals hardly bond.", "The joined cell has next to no gap in r²SCAN, so the offsets depend on how the states there are filled.", "The joined cell has rearranged, moving an atom of In in InBr by 1.8 Å, and another search could end elsewhere.", "The crystals have begun to react or mix, and the values include that. These atoms have lost at least half of their shortest bonds to their own crystal, and are bonded to the other: 1 In of InBr (from Br to As)."]}, "run_times": ["structure search with the learned potential PET-MAD and D3 (176 atoms): 335 s on 16 vCPUs (AMD EPYC).", "r²SCAN+rVV10 potentials and edges of a bulk crystal in our DFT code, 2 runs (4 to 6 atoms): 7 s each on 16 vCPUs (AMD EPYC).", "HSE06 band edges of a bulk crystal in our DFT code, 2 runs (4 to 6 atoms): 8 to 24 s each on 16 vCPUs (AMD EPYC).", "r²SCAN+rVV10 relaxation of a slab in our DFT code, 3 runs (80 to 176 atoms): 103 to 3,042 s each on 16 vCPUs (Intel Xeon).", "r²SCAN+rVV10 single point of a slab in our DFT code (176 atoms): 443 s on 60 vCPUs (Intel Xeon).", "r²SCAN+rVV10 single point of a slab in our DFT code, 2 runs (80 to 96 atoms): 149 to 455 s each on 16 vCPUs (Intel Xeon)."]}